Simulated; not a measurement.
{"material": "Pna2₁ MgGeN₂(010) on P6₃mc InN(10-10)", "family": "junctions of semiconductors and insulators", "design": {"substrate": "InN", "film": "MgGeN2", "fit": 1}, "method": "One abrupt interface between two stoichiometric slabs in vacuum, at 0 K, with the film strained to the substrate. Indices are on the axes of each space group's standard setting. Each crystal was relaxed beforehand in r²SCAN+rVV10 in VASP. The learned potential PET-MAD ranked its faces and endings, and with D3 chose the arrangement, and but for magnetic metals and some other magnets set the film's thinning and inner displacements and each slab's far face, which DFT holds as they are. r²SCAN+rVV10 in our DFT code (PAW, 480 eV, dipole correction) relaxed up to 6 Å on each side of the interface, and the same atoms of each slab alone, for up to three pairs of endings. The values are those of the pair with the highest work of separation less the cost of its two cuts, which is the potential's less what the bare slabs gain in DFT. Band edges are those of the unstrained bulk crystals in HSE06, plus any spin–orbit shift from r²SCAN in VASP, lined up by the atoms' potentials in each slab's middle, and followed to the interface along any field there.", "check_against_measurements": {"summary": "The valence offsets were compared with published measurements on 103 pairs, whatever face was measured, and the conduction offsets on 40, many of them derived from measured gaps. They were 0.91 and 0.93 eV off (root mean square). Half of the valence offsets were within 0.38 eV, but 19 missed by over 1 eV, and the worst by 3.9 eV. Sorted afterwards, those with a face that is said to be made neutral by a partly filled plane, or with a warning of a field, did no better than predicting no change, and those with a gap of over 6 eV were about 1.2 eV off. The work and the dipole are unchecked. About a fifth of the library was added after this comparison: most of its magnets, ordered alloys and semimetals, every crystal of over 24 atoms, and those with Pr, Nd or a noble gas.", "properties": {"valence offset": {"bar": "missed, with a mean error in a change of 0.92 eV, against a bar of 0.35 and 1.76 for predicting no change", "least_change_taken_as_resolved": "0.95 eV"}, "conduction offset": {"bar": "missed, with a mean error in a change of 0.70 eV, against a bar of 0.35 and 1.42 for predicting no change", "least_change_taken_as_resolved": "0.95 eV"}}}, "warnings": ["Nothing tests how far the two crystals would react in time, or whether this interface could be grown. Other faces, endings or oxygen contents can give very different values."], "caution": "Some of these results are doubtful; see the notes after them.", "substrate": {"formula": "InN", "space_group": "P6_3mc", "lattice_lengths_A": [3.54, 3.54, 5.723], "face": "(10-10)", "cells_in_the_ending": 1, "outer_planes_before_relaxing": "InN, InN at 1.0 Å", "on_the_relaxed_bare_face": "each element's outermost atom lies at a depth of 0.0 Å for N and 0.3 Å for In", "hse06_gap_eV": 0.68, "r2scan_rvv10_gap_without_spin_orbit_coupling_eV": 0.04, "spin_orbit_coupling_included": true, "bare_ionisation_energy_eV": 5.9, "bare_electron_affinity_eV": 5.21}, "film": {"formula": "MgGeN2", "space_group": "Pna2_1", "lattice_lengths_A": [5.491, 6.593, 5.162], "face": "(010)", "cells_in_the_ending": 1, "outer_planes_before_relaxing": "MgGeN₂, MgGeN₂ at 1.8 Å", "on_the_relaxed_bare_face": "each element's outermost atom lies at a depth of 0.0 Å for N, 0.1 Å for Mg and 0.4 Å for Ge", "note": "The lattice lengths are the unstrained crystal's, and the bare levels the strained film's.", "hse06_gap_eV": 4.17, "r2scan_rvv10_gap_without_spin_orbit_coupling_eV": 3.33, "spin_orbit_coupling_included": true, "bare_ionisation_energy_eV": 6.65, "bare_electron_affinity_eV": 2.48}, "fit": "2 cells of MgGeN₂(010) on 3 of InN(10-10), with [100] along [0001], in 60.8 Å² and 192 atoms; the film is strained by +4.2% and +2.9% in the plane and −2.3% along its normal", "values": {"valence_offset_eV": -1.33, "conduction_offset_eV": 2.15, "work_of_separation_J_per_m2": 1.69, "shortest_distance_across_A": 1.56, "interface_dipole_eV": -0.58, "alignment": "straddling (type I), with the lower conduction edge in InN and the higher valence edge in InN"}, "standard_errors": {}, "definitions": {"valence_offset_eV": "The film's valence edge less the substrate's.", "conduction_offset_eV": "The film's conduction edge less the substrate's.", "work_of_separation_J_per_m2": "The energy to part the interface into two relaxed slabs, with the film still strained.", "shortest_distance_across_A": "The shortest distance between an atom of the substrate and one of the film.", "interface_dipole_eV": "How far joining raises the film's levels against the substrate's, from where a common vacuum level puts them."}, "search": ["the learned potential PET-MAD, with D3's dispersion, relaxed 32 placings of 2 pairs of endings, and has a work of separation of 1.64 J/m² for this one", "InN ends, before relaxing and in one cell of its face, in InN, InN at 1.0 Å", "MgGeN₂ ends, before relaxing and in one cell of its face, in MgGeN₂, MgGeN₂ at 1.8 Å"], "other_endings": ["in the same DFT with MgGeN₂ ending in another arrangement of the same planes, which ranks 0.23 J/m² behind: valence offset −1.27 eV, conduction offset +2.22 eV, dipole −0.54 eV and work of separation 1.56 J/m², with a bare ionisation energy of 6.62 eV for MgGeN₂ and Mg–N nearest across (its joined cell's furthest atom, of Ge, moved 0.46 Å)"], "bonding": "shortest distance across 1.56 Å (N–N, the film's atom first); contacts within 1.17 times their covalent radii and 0.7 Å of both atoms' shortest: N–N 1.6 per nm² at 1.56 Å, Mg–N 3.3 per nm² at 2.03–2.06 Å, N–In 3.3 per nm² at 2.30–2.35 Å, Ge–In 1.6 per nm² at 2.49 Å", "structure": {"cell_A": [[0.0, 5.723, 0.0], [-10.621, 0.0, 0.0], [0.0, 0.0, 56.0]], "symbols": "In N In N In N In N In N In N In N In N In N In N In N In N In N In N In N In N In N In N In N In N In N In N In N In N In N In N In N In N In N In N In N In N In N In N In N In N In N In N In N In N In N In N In N In N In N In N In N In N N Ge Mg N N Mg Ge N N Ge Mg N N Mg Ge N N Ge Mg N N Mg Ge N N Ge Mg N N Mg Ge N N Ge Mg N N Mg Ge N N Ge Mg N N Mg Ge N N Ge Mg N N Mg Ge N N Ge Mg N N Mg Ge N N Ge Mg N N Mg Ge N N Ge Mg N N Mg Ge N N Ge Mg N N Mg Ge N N Ge Mg N N Mg Ge N", "substrate_atoms": 96, "positions_from_the_learned_potential_A": [[-5.31, 5.55, 7.22], [-5.31, 3.54, 6.93], [-7.08, 2.88, 7.86], [-7.08, 0.72, 7.94], [-3.54, 5.71, 10.05], [-3.54, 3.56, 9.98], [-5.31, 2.89, 11.0], [-5.31, 0.71, 11.01], [-5.31, 0.01, 13.05], [-5.31, 3.57, 13.05], [-7.08, 2.87, 14.07], [-7.08, 0.7, 14.07], [-3.54, 0.01, 16.12], [-3.54, 3.57, 16.12], [-5.31, 2.87, 17.14], [-5.31, 0.7, 17.14], [-5.31, 0.01, 19.18], [-5.31, 3.57, 19.18], [-7.08, 2.87, 20.21], [-7.08, 0.7, 20.21], [-3.54, 0.01, 22.25], [-3.54, 3.57, 22.25], [-5.31, 2.87, 23.27], [-5.31, 0.7, 23.27], [-5.29, 5.71, 25.27], [-5.31, 3.56, 25.28], [-7.1, 2.85, 26.2], [-7.06, 0.7, 26.24], [-3.53, 0.0, 28.32], [-3.57, 3.58, 28.21], [-5.33, 2.74, 29.16], [-5.34, 0.53, 29.53], [-1.77, 5.55, 7.22], [-1.77, 3.54, 6.93], [-3.54, 2.88, 7.86], [-3.54, 0.72, 7.94], [-0.0, 5.71, 10.05], [-0.0, 3.56, 9.98], [-1.77, 2.89, 11.0], [-1.77, 0.71, 11.01], [-1.77, 0.01, 13.05], [-1.77, 3.57, 13.05], [-3.54, 2.87, 14.07], [-3.54, 0.7, 14.07], [-0.0, 0.01, 16.12], [-0.0, 3.57, 16.12], [-1.77, 2.87, 17.14], [-1.77, 0.7, 17.14], [-1.77, 0.01, 19.18], [-1.77, 3.57, 19.18], [-3.54, 2.87, 20.21], [-3.54, 0.7, 20.21], [-0.0, 0.01, 22.25], [-0.0, 3.57, 22.25], [-1.77, 2.87, 23.27], [-1.77, 0.7, 23.27], [-1.71, 0.04, 25.36], [-1.71, 3.58, 25.32], [-3.51, 2.86, 26.22], [-3.56, 0.7, 26.3], [-10.59, 0.11, 28.74], [-0.02, 3.63, 28.62], [-1.94, 2.95, 29.42], [-1.92, 0.84, 29.39], [-8.85, 5.55, 7.22], [-8.85, 3.54, 6.93], [-0.0, 2.88, 7.86], [-0.0, 0.72, 7.94], [-7.08, 5.71, 10.05], [-7.08, 3.56, 9.98], [-8.85, 2.89, 11.0], [-8.85, 0.71, 11.01], [-8.85, 0.01, 13.05], [-8.85, 3.57, 13.05], [-10.62, 2.87, 14.07], [-10.62, 0.7, 14.07], [-7.08, 0.01, 16.12], [-7.08, 3.57, 16.12], [-8.85, 2.87, 17.14], [-8.85, 0.7, 17.14], [-8.85, 0.01, 19.18], [-8.85, 3.57, 19.18], [-10.62, 2.87, 20.21], [-10.62, 0.7, 20.21], [-7.08, 0.01, 22.25], [-7.08, 3.57, 22.25], [-8.85, 2.87, 23.27], [-8.85, 0.7, 23.27], [-8.92, 0.03, 25.34], [-8.92, 3.57, 25.33], [-0.02, 2.89, 26.47], [-10.61, 0.71, 26.52], [-7.05, 5.69, 28.22], [-7.07, 3.54, 28.22], [-8.74, 2.84, 29.32], [-8.62, 0.75, 29.41], [-0.16, 2.94, 49.07], [-10.11, 1.39, 48.65], [-2.16, 2.95, 48.91], [-8.35, 1.09, 48.81], [-0.35, 0.27, 47.49], [-10.21, 4.08, 47.45], [-2.24, 0.24, 47.37], [-8.07, 4.15, 47.28], [-8.07, 1.28, 45.86], [-2.21, 3.11, 45.77], [-10.22, 1.18, 45.7], [-0.33, 3.17, 45.66], [-8.31, 3.87, 44.27], [-2.25, 0.13, 44.17], [-10.18, 3.93, 44.15], [-0.1, 0.04, 44.05], [-0.1, 2.9, 42.65], [-10.18, 1.07, 42.55], [-2.25, 2.99, 42.53], [-8.31, 1.01, 42.43], [-0.34, 0.29, 41.05], [-10.22, 4.04, 40.95], [-2.22, 0.23, 40.93], [-8.06, 4.13, 40.83], [-8.06, 1.27, 39.43], [-2.22, 3.1, 39.33], [-10.22, 1.18, 39.31], [-0.34, 3.16, 39.21], [-8.31, 3.87, 37.82], [-2.25, 0.13, 37.72], [-10.18, 3.93, 37.71], [-0.1, 0.04, 37.6], [-0.1, 2.9, 36.21], [-10.18, 1.07, 36.11], [-2.25, 2.99, 36.09], [-8.3, 1.01, 35.97], [-0.35, 0.29, 34.63], [-10.22, 4.05, 34.6], [-2.23, 0.25, 34.47], [-8.08, 4.15, 34.34], [-8.01, 1.28, 32.98], [-2.24, 3.1, 32.91], [-10.15, 1.19, 32.94], [-0.34, 3.05, 32.87], [-8.35, 3.81, 31.38], [-2.09, 0.17, 31.3], [-10.11, 4.17, 31.77], [-0.07, 0.02, 31.41], [-5.47, 2.94, 49.07], [-4.8, 1.39, 48.65], [-7.47, 2.95, 48.91], [-3.04, 1.09, 48.81], [-5.66, 0.27, 47.49], [-4.9, 4.08, 47.45], [-7.55, 0.24, 47.37], [-2.76, 4.15, 47.28], [-2.76, 1.28, 45.86], [-7.52, 3.11, 45.77], [-4.91, 1.18, 45.7], [-5.64, 3.17, 45.66], [-3.0, 3.87, 44.27], [-7.56, 0.13, 44.17], [-4.87, 3.93, 44.15], [-5.41, 0.04, 44.05], [-5.41, 2.9, 42.65], [-4.87, 1.07, 42.55], [-7.56, 2.99, 42.53], [-3.0, 1.01, 42.43], [-5.65, 0.29, 41.05], [-4.91, 4.04, 40.95], [-7.53, 0.23, 40.93], [-2.75, 4.13, 40.83], [-2.75, 1.27, 39.43], [-7.53, 3.1, 39.33], [-4.91, 1.18, 39.31], [-5.65, 3.16, 39.21], [-3.0, 3.87, 37.82], [-7.56, 0.13, 37.72], [-4.87, 3.93, 37.71], [-5.41, 0.04, 37.6], [-5.41, 2.9, 36.21], [-4.87, 1.07, 36.11], [-7.56, 2.99, 36.09], [-2.99, 1.02, 35.99], [-5.63, 0.31, 34.57], [-4.89, 4.06, 34.53], [-7.5, 0.24, 34.47], [-2.76, 4.15, 34.38], [-2.79, 1.29, 32.98], [-7.47, 3.08, 32.88], [-4.93, 1.22, 32.75], [-5.62, 3.24, 32.78], [-2.9, 3.92, 31.38], [-7.74, 0.17, 31.18], [-4.85, 4.03, 31.25], [-5.51, 0.12, 30.97]], "relaxed_positions_A": [[-5.31, 5.55, 7.22], [-5.31, 3.54, 6.93], [-7.08, 2.88, 7.86], [-7.08, 0.72, 7.94], [-3.54, 5.71, 10.05], [-3.54, 3.56, 9.98], [-5.31, 2.89, 11.0], [-5.31, 0.71, 11.01], [-5.31, 0.01, 13.05], [-5.31, 3.57, 13.05], [-7.08, 2.87, 14.07], [-7.08, 0.7, 14.07], [-3.54, 0.01, 16.12], [-3.54, 3.57, 16.12], [-5.31, 2.87, 17.14], [-5.31, 0.7, 17.14], [-5.31, 0.01, 19.18], [-5.31, 3.57, 19.18], [-7.08, 2.87, 20.21], [-7.08, 0.7, 20.21], [-3.54, 0.01, 22.25], [-3.54, 3.57, 22.25], [-5.31, 2.87, 23.27], [-5.31, 0.7, 23.27], [-5.29, 5.71, 25.27], [-5.31, 3.56, 25.28], [-7.11, 2.85, 26.2], [-7.06, 0.69, 26.24], [-3.55, -0.0, 28.33], [-3.57, 3.57, 28.21], [-5.34, 2.74, 29.18], [-5.34, 0.55, 29.52], [-1.77, 5.55, 7.22], [-1.77, 3.54, 6.93], [-3.54, 2.88, 7.86], [-3.54, 0.72, 7.94], [-0.0, 5.71, 10.05], [-0.0, 3.56, 9.98], [-1.77, 2.89, 11.0], [-1.77, 0.71, 11.01], [-1.77, 0.01, 13.05], [-1.77, 3.57, 13.05], [-3.54, 2.87, 14.07], [-3.54, 0.7, 14.07], [0.0, 0.01, 16.12], [0.0, 3.57, 16.12], [-1.77, 2.87, 17.14], [-1.77, 0.7, 17.14], [-1.77, 0.01, 19.18], [-1.77, 3.57, 19.18], [-3.54, 2.87, 20.21], [-3.54, 0.7, 20.21], [0.0, 0.01, 22.25], [0.0, 3.57, 22.25], [-1.77, 2.87, 23.27], [-1.77, 0.7, 23.27], [-1.71, 0.03, 25.36], [-1.71, 3.58, 25.32], [-3.51, 2.86, 26.23], [-3.56, 0.7, 26.3], [-10.6, 0.11, 28.75], [-0.03, 3.62, 28.63], [-1.96, 2.95, 29.45], [-1.92, 0.83, 29.38], [-8.85, 5.55, 7.22], [-8.85, 3.54, 6.93], [0.0, 2.88, 7.86], [-0.0, 0.72, 7.94], [-7.08, 5.71, 10.05], [-7.08, 3.56, 9.98], [-8.85, 2.89, 11.0], [-8.85, 0.71, 11.01], [-8.85, 0.01, 13.05], [-8.85, 3.57, 13.05], [-10.62, 2.87, 14.07], [-10.62, 0.7, 14.07], [-7.08, 0.01, 16.12], [-7.08, 3.57, 16.12], [-8.85, 2.87, 17.14], [-8.85, 0.7, 17.14], [-8.85, 0.01, 19.18], [-8.85, 3.57, 19.18], [-10.62, 2.87, 20.21], [-10.62, 0.7, 20.21], [-7.08, 0.01, 22.25], [-7.08, 3.57, 22.25], [-8.85, 2.87, 23.27], [-8.85, 0.7, 23.27], [-8.92, 0.02, 25.34], [-8.93, 3.57, 25.33], [-0.02, 2.89, 26.49], [-10.61, 0.7, 26.52], [-7.05, 5.68, 28.23], [-7.08, 3.53, 28.21], [-8.73, 2.84, 29.33], [-8.62, 0.73, 29.41], [-0.15, 2.96, 49.08], [-10.1, 1.41, 48.66], [-2.15, 2.97, 48.92], [-8.34, 1.11, 48.82], [-0.35, 0.29, 47.5], [-10.2, 4.1, 47.46], [-2.23, 0.26, 47.38], [-8.06, 4.17, 47.28], [-8.06, 1.3, 45.87], [-2.21, 3.13, 45.78], [-10.22, 1.2, 45.71], [-0.32, 3.19, 45.67], [-8.3, 3.9, 44.28], [-2.24, 0.15, 44.17], [-10.18, 3.96, 44.16], [-0.09, 0.06, 44.06], [-0.09, 2.92, 42.66], [-10.18, 1.09, 42.56], [-2.25, 3.01, 42.54], [-8.3, 1.03, 42.44], [-0.33, 0.32, 41.05], [-10.21, 4.06, 40.95], [-2.21, 0.26, 40.93], [-8.05, 4.15, 40.83], [-8.05, 1.29, 39.44], [-2.21, 3.12, 39.34], [-10.21, 1.2, 39.32], [-0.33, 3.18, 39.22], [-8.3, 3.9, 37.83], [-2.24, 0.15, 37.73], [-10.18, 3.96, 37.71], [-0.09, 0.06, 37.61], [-0.09, 2.92, 36.22], [-10.18, 1.09, 36.12], [-2.25, 3.01, 36.1], [-8.29, 1.03, 35.98], [-0.34, 0.31, 34.64], [-10.22, 4.07, 34.59], [-2.22, 0.27, 34.48], [-8.08, 4.16, 34.35], [-8.02, 1.29, 32.99], [-2.24, 3.11, 32.91], [-10.15, 1.19, 32.93], [-0.34, 3.06, 32.87], [-8.35, 3.81, 31.38], [-2.11, 0.18, 31.3], [-10.11, 4.18, 31.75], [-0.08, 0.02, 31.41], [-5.46, 2.96, 49.08], [-4.79, 1.41, 48.66], [-7.46, 2.97, 48.92], [-3.03, 1.11, 48.82], [-5.66, 0.29, 47.5], [-4.89, 4.1, 47.46], [-7.54, 0.26, 47.38], [-2.75, 4.17, 47.28], [-2.75, 1.3, 45.87], [-7.52, 3.13, 45.78], [-4.91, 1.2, 45.71], [-5.64, 3.19, 45.67], [-2.99, 3.9, 44.28], [-7.56, 0.15, 44.17], [-4.87, 3.96, 44.16], [-5.4, 0.06, 44.06], [-5.4, 2.92, 42.66], [-4.87, 1.09, 42.56], [-7.56, 3.01, 42.54], [-2.99, 1.03, 42.44], [-5.64, 0.32, 41.05], [-4.9, 4.06, 40.95], [-7.52, 0.26, 40.93], [-2.74, 4.15, 40.83], [-2.74, 1.29, 39.44], [-7.52, 3.12, 39.34], [-4.9, 1.2, 39.32], [-5.64, 3.18, 39.22], [-2.99, 3.9, 37.83], [-7.56, 0.15, 37.73], [-4.87, 3.96, 37.71], [-5.4, 0.06, 37.61], [-5.4, 2.92, 36.22], [-4.87, 1.09, 36.12], [-7.56, 3.01, 36.1], [-2.98, 1.04, 36.0], [-5.62, 0.33, 34.58], [-4.88, 4.08, 34.53], [-7.49, 0.25, 34.48], [-2.75, 4.17, 34.39], [-2.79, 1.31, 32.99], [-7.47, 3.09, 32.89], [-4.92, 1.25, 32.75], [-5.61, 3.25, 32.81], [-2.89, 3.92, 31.37], [-7.71, 0.17, 31.17], [-4.87, 4.04, 31.25], [-5.5, 0.14, 31.01]], "largest_force_eV_per_A": 0.033}, "notes_on_the_results": {"warnings": ["r²SCAN all but closes InN's gap, so its edges are less sure."]}, "run_times": ["structure search with the learned potential PET-MAD and D3 (192 atoms): 382 s on 16 vCPUs (AMD EPYC).", "r²SCAN+rVV10 potentials and edges of a bulk crystal in our DFT code, 2 runs (4 to 16 atoms): 4 to 9 s each on 16 vCPUs (AMD EPYC).", "HSE06 band edges of a bulk crystal in our DFT code, 2 runs (4 to 16 atoms): 6 to 14 s each on 16 vCPUs (AMD EPYC).", "r²SCAN+rVV10 relaxation of a slab in our DFT code, 5 runs (96 to 192 atoms): 139 to 1,288 s each on 16 vCPUs (Intel Xeon).", "r²SCAN+rVV10 single point of a slab in our DFT code, 5 runs (96 to 192 atoms): 55 to 286 s each on 16 vCPUs (Intel Xeon)."]}